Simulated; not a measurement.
{"series": "Core-level shifts of Te in zinc-blende AlAs", "what_changes": "its site, its partner and the charge", "about": "These values are gathered from the members' own records, and the series may have further members that aren't given here. A pair of members is compared in the methods that have both. The methods disagree on it if two put it in opposite orders, each by more than any stated margin, and it's otherwise too close to tell if one is within that margin. Signs are counted likewise. A percentage is null where the mean size is within the margin. Agreement between methods doesn't show that they're right.", "quantities": [{"quantity": "its Te 3d shift, against the line of Te_As(+1) in the same crystal, in eV", "methods_and_checks": ["Each is a ΔSCF shift in VASP, with a whole core hole, on r²SCAN's structure in a cell of 216 sites, and is positive for a higher binding energy. A small v is a vacancy. This method missed its lab check: r²SCAN's shifts of hosts' atoms were a mean 56% off those measured for the same bonds at surfaces, at interfaces and in films, mostly too large at charged defects and too small at neutral ones, and its shifts of guests were 89% off. That of Si–H in silicon had the wrong sign, and no metal's line was checked. With one k-point, atoms that should be alike beside a deep defect in silicon can differ in their places and shifts, and the most shifted of them is the one given. This host has shown the same error."], "members": [{"member": "Be_Al–Te_As(0)", "note": "The Te has 1 Be at 2.54 Å and 3 Al at 2.67 Å.", "r²SCAN": -0.51, "HSE06": -0.5, "PBEsol": -0.45}, {"member": "C_As–Te_As(0)", "note": "The Te has 4 Al at 2.67 to 2.77 Å.", "r²SCAN": -0.38, "HSE06": -0.38, "PBEsol": -0.36}, {"member": "Si_Al–Te_As(0)", "note": "The Te has 3 Al at 2.63 to 2.64 Å.", "r²SCAN": -0.94, "HSE06": -0.93, "PBEsol": -0.85}, {"member": "Te_As–H_i(0)", "note": "The Te has 4 Al at 2.66 to 3.13 Å.", "r²SCAN": -0.72, "HSE06": -0.72, "PBEsol": -0.66}, {"member": "Te_As–v_Al(-2)", "note": "The Te has 3 Al at 2.63 Å. With the hole the far atoms feel only part of the charge that they do of a hole in the perfect crystal (75% in r²SCAN). So some charge may have fallen towards that hole, or another final state may lie close by, and this shift is less sure.", "r²SCAN": -1.57, "HSE06": -1.56, "PBEsol": -1.44}, {"member": "Te_As–v_As(0)", "note": "The Te has 4 Al at 2.67 to 3.10 Å.", "r²SCAN": -0.57, "HSE06": -0.56, "PBEsol": -0.53}], "agreement": {"margin": 0.1, "all methods": {"on_each_member's_sign": {"agree": 6, "disagree": 0}, "on_each_pair's_order": {"agree": 13, "disagree": 0, "too_close_to_tell": 2}}, "HSE06 against r²SCAN": {"on_each_member's_sign": {"agree": 6, "disagree": 0}, "on_each_pair's_order": {"agree": 14, "disagree": 0, "too_close_to_tell": 1}, "mean_difference": 0.00667, "mean_absolute_difference_as_percent_of_the_mean_size": 0.9, "mean_absolute_difference_in_changes_between_members_as_percent_of_their_mean_size": 1.1}, "PBEsol against r²SCAN": {"on_each_member's_sign": {"agree": 6, "disagree": 0}, "on_each_pair's_order": {"agree": 13, "disagree": 0, "too_close_to_tell": 2}, "mean_difference": 0.0667, "mean_absolute_difference_as_percent_of_the_mean_size": 8.5, "mean_absolute_difference_in_changes_between_members_as_percent_of_their_mean_size": 9.5}}}]}